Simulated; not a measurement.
{"formula": "ScHf2Rh5", "space_group": "Pbam", "property": "plasma frequency and Fermi velocity", "method": {"name": "r²SCAN", "program": "The DFT code and BoltzTraP2 26.3.1", "known_error": "In our tests on 28 metals, its plasma frequencies missed the measured ones by 13% in the median and were mostly too high, most of all in the magnets Fe and FeSn, at 1.7 and 2.6 times the measured."}, "notes": ["BoltzTraP2 interpolated the bands from 368 irreducible k-points. The sums over the Fermi surface are at 300 K, without spin–orbit coupling. The plasma frequency is Drude's, unscreened. All electrons are taken to have one mean free path λ, which isn't calculated. Correlations that make electrons heavier are left out."], "structure": {"cell": {"a": 5.542, "b": 10.837, "c": 4.232}, "sites": [["Sc", "2a", 0, 0, 0], ["Hf", "4h", 0.1584, 0.3556, 0.5], ["Rh", "2c", 0, 0.5, 0], ["Rh", "4g", 0.0949, 0.7541, 0], ["Rh", "4h", 0.182, 0.1086, 0.5]], "relaxed_in": "r²SCAN", "starting_structure": "a guess, made by putting other elements into another crystal's structure, and relaxing or resizing it with learned potentials"}, "values": {"plasma_frequency_eV": 3.19, "rms_fermi_velocity_1e5_m_per_s": 3.14, "resistivity_times_mean_free_path_1e-16_ohm_m2": 16.7, "lowest_plasma_frequency_eV": 2.2, "highest_plasma_frequency_eV": 3.59, "resistivity_times_mean_free_path_along_best_axis_1e-16_ohm_m2": 13.2, "resistivity_times_mean_free_path_along_worst_axis_1e-16_ohm_m2": 29.5}, "ground_state": {"method": "r²SCAN", "program": "dft", "energy_above_hull_meV_per_atom": 18, "magnetic_order": "none"}, "notes_on_the_results": {"notes": ["The plasma frequency is 3.59 eV along a, 3.59 along c and 2.20 along b, with a root mean square of 3.19. On their own k-mesh, these sums have 0.63 states per eV and atom at the Fermi level.", "The resistivity times λ is 13.2 × 10⁻¹⁶ Ω m² along c, 14.4 along a and 29.5 along b, with a harmonic mean of 16.7."]}, "run_times": {"this_property": ["r²SCAN single point with band energies, 5 runs (16 atoms, 180 k-points): from 16 s (bands at 158 k-points) to 70 s (bands at 320 k-points) on 16 vCPUs, summing to 2.8 min.", "BoltzTraP2, band interpolation and Boltzmann transport, 3 runs (16 atoms, 8 bands): from 3 s (64 irreducible k-points) to 4 s (368 irreducible k-points) on 4 vCPUs (AMD EPYC), summing to 11 s.", "Together these used 45 vCPU-minutes."]}}